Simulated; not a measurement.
{"formula": "KNaMnH9", "space_group": "Pnma", "property": "orbital make-up of the electronic states", "method": {"name": "r²SCAN, with Löwdin's projections of the states", "program": "our DFT code", "known_error": "In our tests on 61 crystals, our DFT code and VASP agreed within 0.05 eV on a centre and 1 point on a share nine times in ten, but another choice of orbitals often changes a share by 10 to 60% of itself, and typically moves a centre by 0.1 eV, or by 0.3 for an early metal's d and 0.7 for a metal's p."}, "notes": ["Our DFT code projects the states on free atoms' orbitals, made orthogonal by Löwdin's method, and our own script averages over energy, so counts and shares are approximate.", "A shell's centre is the mean energy of the middle 80% of its filled states, over all its element's atoms, and its marks are the means around their 10% and 90% points. Its count includes its share of the bonds, so a formally empty shell has one too.", "Energies are from the valence-band top, and states are counted down to −12 eV, or −17 for K 3p. A shell may have gaps between its marks, so its centre is a mean and needn't be a level. Weight in a distant band can pull a mark far out, and the centre too.", "The shares of the highest filled and the lowest empty state are means over any states that are degenerate with them. Those within 0.3 eV can differ, since a flatter band nearby can outweigh that state.", "The rest of the states lies in shells that aren't named, such as most elements' outer s, or in no orbital, as between the atoms. Most metals' empty p shells aren't projected on, so their neighbours' counts and shares take in part of that weight.", "The remaining notes are on the crystal's structure and ground state.", "The gap in r²SCAN is typically 20 to 30% too narrow, by our tests."], "values": {"filled_shells": {"K 3p": {"electrons_per_atom": 6.0, "centre_eV": -12.05, "lower_mark_eV": -12.1, "upper_mark_eV": -12.0}, "Mn 3d": {"electrons_per_atom": 6.3, "centre_eV": -1.0, "lower_mark_eV": -1.7, "upper_mark_eV": -0.2}, "H 1s": {"electrons_per_atom": 1.2, "centre_eV": -2.06, "lower_mark_eV": -5.1, "upper_mark_eV": -0.7}}, "shares_within_0.3_eV_of_the_valence_band_top_percent": {"Mn 3d": 72, "H 1s": 27, "the rest": 1}, "shares_within_0.3_eV_of_the_conduction_band_bottom_percent": {"H 1s": 42, "Mn 3d": 36, "the rest": 23}, "shares_of_the_highest_filled_state_percent": {"Mn 3d": 76, "H 1s": 23, "the rest": 1}, "shares_of_the_lowest_empty_state_percent": {"H 1s": 41, "Mn 3d": 36, "the rest": 23}}, "structure": {"cell": {"a": 8.806, "b": 5.235, "c": 9.65}, "sites": [["K", "4c", 0.0273, 0.25, 0.1749], ["Na", "4c", 0.1355, 0.25, 0.5741], ["Mn", "4c", 0.2726, 0.25, 0.8828], ["H", "4c", 0.1025, 0.25, 0.8612], ["H", "4c", 0.3318, 0.25, 0.0313], ["H", "4c", 0.3725, 0.25, 0.7556], ["H", "8d", 0.1015, 0.5471, 0.3956], ["H", "8d", 0.1932, 0.0414, 0.9686], ["H", "8d", 0.2269, 0.0422, 0.7789]], "relaxed_in": "r²SCAN", "starting_structure": "a guess, made by putting other elements into another crystal's structure, and relaxing or resizing it with learned potentials"}, "ground_state": {"method": "r²SCAN", "program": "our DFT code", "energy_above_hull_meV_per_atom": 0, "magnetic_order": "none"}, "notes_on_the_results": {"notes": ["The highest energy at which K 3p holds most of the states is −11.97 eV, and the next band begins 5.15 eV above that."]}, "run_times": {"this_property": ["Our DFT code, r²SCAN single point with density of states (48 atoms, 45 k-points, 462-point k-mesh for the density of states): 59 s on 16 vCPUs (Intel Xeon)."]}}